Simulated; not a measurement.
{"formula": "La2CuGa10", "space_group": "I4/mmm", "property": "orbital make-up of the electronic states", "method": {"name": "r²SCAN, with Löwdin's projections of the states", "program": "our DFT code", "known_error": "In our tests on 61 crystals, our DFT code and VASP agreed within 0.05 eV on a centre and 1 point on a share nine times in ten, but another choice of orbitals often changes a share by 10 to 60% of itself, and typically moves a centre by 0.1 eV, or by 0.3 for an early metal's d and 0.7 for a metal's p."}, "notes": ["Our DFT code projects the states on free atoms' orbitals, made orthogonal by Löwdin's method, and our own script averages over energy, so counts and shares are approximate.", "A shell's centre is the mean energy of the middle 80% of its filled states, over all its element's atoms, and its marks are the means around their 10% and 90% points. Its count includes its share of the bonds, so a formally empty shell has one too.", "Energies are from the Fermi level, and states are counted down to −12 eV, or −17 for La 5d, Ga 4s and Ga 4p. A shell may have gaps between its marks, so its centre is a mean and needn't be a level. Weight in a distant band can pull a mark far out, and the centre too.", "Densities of states are of both spins, and are converged to about 5%, except beside narrow peaks and in dips. Those at the Fermi level are averaged over about 0.1 eV, so beside a steep edge they take in its tail.", "The rest of the states lies in shells that aren't named, such as most elements' outer s, or in no orbital, as between the atoms. Most metals' empty p shells aren't projected on, so their neighbours' counts and shares take in part of that weight.", "The d shell of La is wide enough to take in part of the neighbours' states, so its weight in the filled states and at the Fermi level can be too high.", "The f shell of La is empty in the free atom, so its count is mixed in from other states, and its weight in the filled states and at the Fermi level depends much on the projection."], "structure": {"cell": {"a": 4.426, "c": 25.599}, "sites": [["La", "4e", 0, 0, 0.1452], ["Cu", "2a", 0, 0, 0], ["Ga", "4d", 0, 0.5, 0.25], ["Ga", "4e", 0, 0, 0.3027], ["Ga", "4e", 0, 0, 0.3982], ["Ga", "8g", 0, 0.5, 0.0496]], "relaxed_in": "r²SCAN", "starting_structure": "a guess, made by putting other elements into another crystal's structure, and relaxing or resizing it with learned potentials"}, "values": {"filled_shells": {"La 5d": {"electrons_per_atom": 2.1, "centre_eV": -3.01, "lower_mark_eV": -7.9, "upper_mark_eV": -0.7}, "La 4f": {"electrons_per_atom": 0.2, "centre_eV": -1.54, "lower_mark_eV": -4.8, "upper_mark_eV": -0.2}, "Cu 3d": {"electrons_per_atom": 9.7, "centre_eV": -3.97, "lower_mark_eV": -4.8, "upper_mark_eV": -3.0}, "Ga 4s": {"electrons_per_atom": 1.0, "centre_eV": -7.02, "lower_mark_eV": -10.3, "upper_mark_eV": -2.5}, "Ga 4p": {"electrons_per_atom": 2.1, "centre_eV": -3.86, "lower_mark_eV": -8.7, "upper_mark_eV": -1.1}}, "states_at_the_fermi_level_per_eV_per_atom": 0.22, "mean_states_per_eV_per_atom_in_ranges_from_the_fermi_level": {"−1.5 to 0 eV": 0.28, "−0.3 to 0 eV": 0.23, "0 to 0.3 eV": 0.26, "0 to 1.5 eV": 0.58}, "shares_at_the_fermi_level_percent": {"Ga 4p": 50, "La 5d": 19, "Ga 4s": 16, "La 4f": 9, "Cu 3d": 2, "the rest": 4}, "states_at_the_fermi_level_per_eV_per_atom_of_its_element": {"La 5d": 0.27, "La 4f": 0.13, "Cu 3d": 0.047, "Ga 4s": 0.044, "Ga 4p": 0.14}}, "ground_state": {"method": "r²SCAN", "program": "our DFT code", "energy_above_hull_meV_per_atom": 0, "magnetic_order": "none"}, "notes_on_the_results": {"notes": ["Within 1.5 eV of the Fermi level the density of states, per eV and atom and averaged over about 0.1 eV, is highest (1.22) at the upper end of that range. Within 1.5 eV of the Fermi level it is lowest (0.17) at −0.40 eV."]}, "run_times": {"this_property": ["Our DFT code, r²SCAN single point with density of states (13 atoms, 8×8×8 k-mesh, 15×15×15 k-mesh for the density of states): 48 s on 16 vCPUs (AMD EPYC)."]}}